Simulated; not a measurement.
{"series": "Adsorption of the hydrides of Ge, As, Se and Br on bare rutile TiO₂(110)", "what_changes": "the element", "about": "These values are gathered from the members' own records, and the series may have further members that aren't given here. A pair of members is compared in the methods that have both. The methods disagree on it if two put it in opposite orders, each by more than any stated margin, and it's otherwise too close to tell if one is within that margin. Signs are counted likewise. A percentage is null where the mean size is within the margin. Agreement between methods doesn't show that they're right.", "quantities": [{"quantity": "adsorption energy, in eV", "methods_and_checks": ["Plane-wave PAW DFT, with one adsorbate in a periodic slab's cell. A learned potential proposed the poses, r²SCAN+rVV10 relaxed the best, and the other functionals took its lowest structure, which they relaxed again on metals and left as it was elsewhere, so another form may be lower in them. Each value is for the lowest structure found in which the adsorbate stays whole, counted from the clean slab and the free adsorbate, and is negative for binding. A member that reacted in every start, or in effect in its lowest structure, is missing. Reactions weren't searched for and no barrier was calculated, so a member with no remark on a lower product may be only metastable too. Members can also differ in their cell, as each one's coverage shows, and unlike surfaces in their slab's thickness and in how fully they're ended."], "members": [{"member": "GeH4", "note": "0.9 per nm²; H partly bonded to the surface's Ti at 2.41 Å; the search also met a lower product of a reaction, at -0.78 eV in r²SCAN+rVV10; that product may have a partly filled band, so its energy may depend more than usual on the coverage; its class is unchecked against measurements; its own record has a doubt", "r²SCAN+rVV10": -0.48, "rev-vdW-DF2": -0.39, "RPBE-D3": -0.47, "HSE06-D3": -0.58, "ωB97M-V": -0.51}, {"member": "AsH3", "note": "0.9 per nm²; As bonded to the surface's Ti at 2.83 Å; its class is unchecked against measurements", "r²SCAN+rVV10": -0.68, "rev-vdW-DF2": -0.58, "RPBE-D3": -0.63, "HSE06-D3": -0.86, "ωB97M-V": -0.7}], "agreement": {"margin": 0.05, "all methods": {"on_each_member's_sign": {"agree": 2, "disagree": 0}, "on_each_pair's_order": {"agree": 1, "disagree": 0}}, "rev-vdW-DF2 against r²SCAN+rVV10": {"on_each_member's_sign": {"agree": 2, "disagree": 0}, "on_each_pair's_order": {"agree": 1, "disagree": 0}, "mean_difference": 0.095, "mean_absolute_difference_as_percent_of_the_mean_size": 16.4, "mean_absolute_difference_in_changes_between_members_as_percent_of_their_mean_size": 5.0}, "RPBE-D3 against r²SCAN+rVV10": {"on_each_member's_sign": {"agree": 2, "disagree": 0}, "on_each_pair's_order": {"agree": 1, "disagree": 0}, "mean_difference": 0.03, "mean_absolute_difference_as_percent_of_the_mean_size": 5.2, "mean_absolute_difference_in_changes_between_members_as_percent_of_their_mean_size": 20.0}, "HSE06-D3 against r²SCAN+rVV10": {"on_each_member's_sign": {"agree": 2, "disagree": 0}, "on_each_pair's_order": {"agree": 1, "disagree": 0}, "mean_difference": -0.14, "mean_absolute_difference_as_percent_of_the_mean_size": 24.1, "mean_absolute_difference_in_changes_between_members_as_percent_of_their_mean_size": 40.0}, "ωB97M-V against r²SCAN+rVV10": {"on_each_member's_sign": {"agree": 2, "disagree": 0}, "on_each_pair's_order": {"agree": 1, "disagree": 0}, "mean_difference": -0.025, "mean_absolute_difference_as_percent_of_the_mean_size": 4.3, "mean_absolute_difference_in_changes_between_members_as_percent_of_their_mean_size": 5.0}}}]}